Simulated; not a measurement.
{"formula": "FrIBr2", "space_group": "R-3m", "property": "relaxed structure and formation energy", "method": {"name": "r²SCAN+rVV10", "program": "dft", "known_error": "On compounds with a large volume per atom in our tests, it missed measured formation enthalpies by 0.06 eV per atom and volumes by 1.7% on average."}, "notes": ["A learned potential took the relaxation's first steps, and DFT finished it. No distortion of lower symmetry was looked for, except any that an order of spins or orbitals brings, so the crystal may be unstable against one.", "The values with spin–orbit coupling rest on a further run, with no atom moved. All the others leave it out.", "The hull is built from a list of measured and predicted phases of these elements, in the same method. Most of those were relaxed by a learned potential and then loosely by DFT, which in a few left the potential's cell as it was.", "Our list of phases has no other structure of this formula, so none was compared.", "Nearly all the compounds of Fr from which the hull is built are copies of like elements' compounds, so a missing competing phase is likelier than usual.", "Francium has no stable isotope, so this crystal is radioactive.", "The gap of a halide in r²SCAN+rVV10 is typically 25 to 35% too narrow, by our tests.", "With spin–orbit coupling a gap in r²SCAN+rVV10 is usually too narrow, so it needn't be nearer the real one than the gap without."], "values": {"formation_energy_eV_per_atom": -1.108, "energy_above_hull_meV_per_atom": 0, "band_gap_eV": 2.07, "gap_is_direct": false, "least_direct_gap_eV": 2.39, "density_g_per_cm3": 5.35, "volume_Å3_per_atom": 39.55, "magnetic_order": "none", "formation_energy_with_spin_orbit_eV_per_atom": -1.107, "band_gap_with_spin_orbit_eV": 1.93, "least_direct_gap_with_spin_orbit_eV": 2.19, "dimensions_of_bonding": 3, "is_polar": false, "nearest_neighbours_Å": {"I–Br": 2.71, "Fr–Br": 3.73}, "neighbours": {"Fr": "8 Br (2 at 3.73 and 6 at 3.81 Å) and 6 I at 4.34 Å", "I": "2 Br at 2.71 Å (180° apart) and 6 Fr at 4.34 Å", "Br": "1 I at 2.71 Å and 4 Fr (1 at 3.73 and 3 at 3.81 Å)"}, "lowest_mixture_of_other_formulas": [{"formula": "FrIBr4", "space_group": "C2/c", "share_of_atoms": 0.5, "formation_energy_eV_per_atom": -0.759, "structure_is_by_analogy": true}, {"formula": "FrI2Br", "space_group": "Pnma", "share_of_atoms": 0.333, "formation_energy_eV_per_atom": -1.027, "structure_is_by_analogy": true}, {"formula": "FrBr", "space_group": "Pm-3m", "share_of_atoms": 0.167, "formation_energy_eV_per_atom": -1.992, "structure_is_by_analogy": true}], "energy_above_that_mixture_meV_per_atom": -54}, "structure": {"cell": {"a": 6.524, "c": 12.875}, "sites": [["Fr", "3a", 0, 0, 0], ["I", "3b", 0, 0, 0.5], ["Br", "6c", 0, 0, 0.2893]], "relaxed_in": "r²SCAN+rVV10", "before_relaxation": {"source": "a guess, made by putting other elements into another crystal's structure, with its cell estimated from like compounds, by learned potentials and a fit to DFT's volumes", "space_group": "R-3m", "cell": {"a": 6.614, "c": 13.071}, "sites": [["Fr", "3a", 0, 0, 0], ["I", "3b", 0, 0, 0.5], ["Br", "6c", 0, 0, 0.2908]]}}, "notes_on_the_results": {"notes": ["The formation energy is relative to bcc Fr (a calculated form, as the solid has never been made), solid I₂ and solid Br₂.", "The relaxed crystal is itself among the listed phases, one built by analogy with a form of CsICl₂.", "No moments survive from a start with parallel spins.", "The band gap is indirect, from the zone-boundary point k = (0, 0.5, 1) to a point near k = (0, 0, 0.6). The least direct gap lies at a point near k = (0.03, 0.57, 0.67). Here k is in the reciprocal axes of the conventional cell."]}, "run_times": {"relaxation_and_ground_state": ["The learned potential PET-MAD, first guess at the structure, which DFT may not use (4 atoms): 12 s on 4 vCPUs (AMD EPYC).", "r²SCAN+rVV10 single point, 2 runs (4 atoms): 9 s (50 k-points) and 14 s (4×4×4 k-mesh, spin-polarised) on 4 vCPUs (AMD EPYC).", "r²SCAN+rVV10 relaxation, 2 runs (4 atoms): 34 s (4×4×4 k-mesh, 5 steps) and 35 s (7×7×7 k-mesh, 3 steps) on 4 vCPUs (AMD EPYC).", "r²SCAN+rVV10 single point with band energies, 3 runs (4 atoms, 4×4×4 k-mesh): from 9 s (bands at 12 k-points) to 12 s (bands at 52 k-points) on 4 vCPUs (AMD EPYC), summing to 32 s.", "r²SCAN+rVV10+SOC single point with band energies (4 atoms, 50 k-points, bands at 11 k-points): 35 s on 4 vCPUs (AMD EPYC).", "r²SCAN+rVV10+SOC single point with band energies (4 atoms, 50 k-points, with a search for the band edges over many further k-points): 61 s on 16 vCPUs (Intel Xeon).", "Together these used 28 vCPU-minutes."]}}